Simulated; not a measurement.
{"series": "Local modes of Sn_Hf–N_i in monoclinic HfO₂, by charge", "what_changes": "the charge", "about": "These values are gathered from the members' own records, and the series may have further members that aren't given here. A pair of members is compared in the methods that have both. The methods disagree on it if two put it in opposite orders, each by more than any stated margin, and it's otherwise too close to tell if one is within that margin. Signs are counted likewise. A percentage is null where the mean size is within the margin. Agreement between methods doesn't show that they're right.", "quantities": [{"quantity": "the harmonic wavenumber of the highest local vibrational mode of the defect's light atoms and their neighbours, in cm⁻¹", "methods_and_checks": ["Plane-wave PAW DFT in VASP, by finite displacements, in cells of 64 to 224 sites. Each method relaxes the defect itself, on one fixed lattice. A mode counts as local only outside the host's phonon bands, so a defect with none may still vibrate faster than one whose mode lies in a gap between them. Another method's value is for the mode that is highest in r²SCAN, though it may not be that method's own highest. It's r²SCAN's value times their ratio, which may be from a smaller cell or fewer k-points. A small v is a vacancy. For modes of heavier atoms, r²SCAN passed a check against 45 measured lines in semiconductors, with none in an oxide. It found no mode for one. Its harmonic values of the rest were 2.0% off on average and 9% at worst, and its changes between defects in one host were 8% off, with the right sign in 269 of the 270 that were over 3%. HSE06 was about 2% off, and PBEsol and RPBE 3 to 4% too low."], "members": [{"member": "-1", "note": "In r²SCAN it lies 18% above the host's phonon bands. The light atom with the largest share is N (55%), which is nearest to O at 1.45 Å and Sn at 2.06 Å.", "r²SCAN": 971.0, "HSE06": 1030.0, "PBEsol": 975.0, "RPBE": 958.0}, {"member": "0", "note": "In r²SCAN it lies 44% above the host's phonon bands. The light atom with the largest share is N (50%), which is nearest to O at 1.33 Å and Sn at 2.09 Å.", "r²SCAN": 1181.0, "HSE06": 1273.0, "PBEsol": 1174.0, "RPBE": 1152.0}, {"member": "+1", "note": "In r²SCAN it lies 8% above the host's phonon bands. The light atom with the largest share is N (52%), which is nearest to O at 1.45 Å and O at 1.52 Å.", "r²SCAN": 886.0, "HSE06": 960.0, "PBEsol": 880.0, "RPBE": 852.0}, {"member": "+2", "note": "In r²SCAN it lies 35% above the host's phonon bands. The light atom with the largest share is N (63%), which is nearest to O at 1.35 Å and O at 1.38 Å.", "r²SCAN": 1109.0, "HSE06": 1190.0, "PBEsol": 1097.0, "RPBE": 1079.0}, {"member": "+3", "note": "In r²SCAN it lies 26% above the host's phonon bands. The light atom with the largest share is N (72%), which is nearest to O at 1.39 Å and O at 1.42 Å. Its form may be metastable in r²SCAN.", "r²SCAN": 1036.0, "HSE06": 1100.0, "PBEsol": 1016.0, "RPBE": 1007.0}], "agreement": {"margin": 10.0, "all methods": {"on_each_member's_sign": {"agree": 5, "disagree": 0}, "on_each_pair's_order": {"agree": 10, "disagree": 0}}, "HSE06 against r²SCAN": {"on_each_member's_sign": {"agree": 5, "disagree": 0}, "on_each_pair's_order": {"agree": 10, "disagree": 0}, "mean_difference": 74.0, "mean_absolute_difference_as_percent_of_the_mean_size": 7.1, "mean_absolute_difference_in_changes_between_members_as_percent_of_their_mean_size": 11.4}, "PBEsol against r²SCAN": {"on_each_member's_sign": {"agree": 5, "disagree": 0}, "on_each_pair's_order": {"agree": 10, "disagree": 0}, "mean_difference": -8.2, "mean_absolute_difference_as_percent_of_the_mean_size": 0.9, "mean_absolute_difference_in_changes_between_members_as_percent_of_their_mean_size": 7.4}, "RPBE against r²SCAN": {"on_each_member's_sign": {"agree": 5, "disagree": 0}, "on_each_pair's_order": {"agree": 10, "disagree": 0}, "mean_difference": -27.0, "mean_absolute_difference_as_percent_of_the_mean_size": 2.6, "mean_absolute_difference_in_changes_between_members_as_percent_of_their_mean_size": 5.9}}}]}